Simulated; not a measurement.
{"property": "how strain changes a point defect's energies", "host": "wurtzite BeO", "formula": "BeO", "defect": "B on a site of Be paired with B on a site of Be", "symbol": "B_Be–B_Be", "method": "Plane-wave PAW DFT, in a supercell of 300 sites with one k-point at Γ, Gaussian smearing of 0.01 eV and no symmetry, at 0 K and without vibrations, dispersion or spin–orbit coupling. Each charge starts from its own lowest site, structure and spin, which a search of many sites, rebonded shapes and random moves had found in r²SCAN and HSE06, without strain and with an older build. HSE06 relaxed the atoms to 0.005 eV/Å without strain, and to 0.01 at each strain of the series. DD-r²SCAN and r²SCAN each moved the atoms again, without strain. Each method has its own lattice and elastic constants, and its cutoff's middle is 510 eV in HSE06, 570 eV in DD-r²SCAN and 570 eV in r²SCAN. DD-r²SCAN is a dielectric-dependent global hybrid on r²SCAN, whose 33.8% of exact exchange is the inverse of r²SCAN's optical permittivity. G₀W₀ gives only the slope of the host's gap, on r²SCAN's orbitals and lattice and among 6×6×4 k-points. Each relaxed cell was searched for lower electronic states, with an open shell's net spin held. A strained one starts from the unstrained structure and magnetic order, so another form may come lower under strain. Dipoles come from the stress less the perfect supercell's, averaged over the defect's own symmetry. Charged formation energies have Kumagai and Oba's correction, with r²SCAN's static permittivity and its slope in the strain. Their dipoles take the band edge's own slope, in place of the program's estimated offset.", "known_error": "Against measurements, and as a share of their mean size, HSE06 missed the volumes of 12 dopants in Si, Ge, GaAs and diamond by 20% on average, the pressure shifts of 16 levels in Si, Ge, GaAs and InP by 19%, and the traceless dipoles of 6 defects in Si and diamond by 26%, with every clear sign right. Most of those levels' shifts are largely the band's own. No other host was checked, and so no oxide or nitride.", "definitions": "Strain and stress are positive in tension. The conventional cell's a lies along x and its b in the plane of x and y, and tensors are listed as xx, yy, zz, yz, xz and xy. The elastic dipole is minus the formation energy's slope in the strain, with the atoms' chemical potentials fixed. The relaxation volume is that energy's slope in the pressure, where 1 Å³ is 6.24 meV/GPa. It's the crystal's change of volume at a fixed number of sites. An atom's listed neighbours are only its nearest, and may leave out bonds that are over about a tenth longer. A charged defect's values depend on where its electrons go, and have the Fermi level tied to the valence band's top unless they name the conduction band. Where a strain splits either edge, dipoles and slopes take its mean, while the series takes the highest valence state and the lowest conduction one. Under biaxial strain the crystal is a film on the named plane with a free face, and under uniaxial stress a bar along the named direction with free sides, both by linear elasticity. Slopes are for the printed orientation under each equivalent plane or direction. The series takes at each sign the one that lowers the energy most, as if the defect could turn. Each charge is oriented and turned by itself, so the difference of two charges' printed slopes needn't be a level's. The values hold only for the printed form and its copies under the host's symmetry. Any form on an unlike site or along an unlike bond (basal instead of along c, or the reverse) wasn't strained, though it can lie close in energy and have slopes of the other sign.", "notes": ["At the charge +2: In the search this pair lay above its separated parts at every Fermi level, so it isn't bound, and would last only while they can't move.", "By the search it can also take the charge -6, -4 and -2, at which it wasn't strained."], "host_crystal": {"space_group": "P6_3mc", "a_b_c_Å": {"HSE06": [2.684, 2.684, 4.357], "DD-r²SCAN": [2.669, 2.669, 4.333], "r²SCAN": [2.691, 2.691, 4.371]}, "volume_per_atom_Å3": {"HSE06": 6.8, "DD-r²SCAN": 6.68, "r²SCAN": 6.85}, "bulk_modulus_GPa": {"HSE06": 228, "DD-r²SCAN": 240, "r²SCAN": 225}, "elastic_constants_in_HSE06_GPa": {"C11": 464, "C12": 128, "C13": 91, "C33": 503, "C44": 150, "C66": 168}, "band_gap_eV": {"HSE06": 9.65, "DD-r²SCAN": 12.01, "r²SCAN": 8.56}, "gap_under_pressure_meV_per_GPa": {"HSE06": 50.0, "DD-r²SCAN": 50.8, "r²SCAN": 49.3, "G₀W₀": 54.0}, "dipole_to_add_per_unit_charge_for_the_conduction_band_in_HSE06_eV": [12.8, 12.8, 8.6, 0.0, 0.0, 0.0]}, "states": [{"charge": 2, "net_spin_μB": 0, "structure_in_HSE06": {"point_group_within_0.1_Å": "m", "in_words": "One B has 4 O at 1.48 to 1.57 Å, and lies on a site of Be, which in the perfect crystal has 4 neighbours at a mean 1.64 Å. One B has 4 O at 1.48 to 1.58 Å, and lies on a site of Be, which in the perfect crystal has 4 neighbours at a mean 1.64 Å.", "nearest_atoms_Å": ["B 0.67 0.39 -1.09", "B -0.67 -0.39 1.09", "O 1.90 -0.31 -1.53", "O 0.69 1.80 -1.53", "O -0.54 -0.31 -1.58", "O -1.87 0.34 0.60", "O -0.63 -0.36 2.58", "O -0.65 -1.79 0.60", "O 0.59 0.34 0.49"]}, "Bader_charges_and_volumes_in_HSE06": "B +2.40 e and 1.3 Å³; B +2.41 e and 1.3 Å³; the perfect host's Be +1.75 e and 1.4 Å³; the perfect host's O -1.75 e and 12.2 Å³", "elastic_dipole_eV": {"HSE06": [-8.8, -9.0, 2.7, 0.4, 0.8, 0.1], "DD-r²SCAN": [-9.3, -9.4, 2.4, 0.4, 0.8, 0.1], "r²SCAN": [-8.8, -9.0, 3.4, 0.4, 0.7, 0.1]}, "relaxation_volume_Å3": {"HSE06": -3.6, "DD-r²SCAN": -3.6, "r²SCAN": -3.4}, "relaxation_volume_with_the_Fermi_level_at_the_conduction_band_Å3": {"HSE06": 12.5, "DD-r²SCAN": 12.7, "r²SCAN": 12.4}, "slopes_of_the_formation_energy": {"meV_per_%_of_biaxial_strain": {"(0 0 1)": {"HSE06": 188, "DD-r²SCAN": 196, "r²SCAN": 189}}, "meV_per_%_of_strain_under_uniaxial_stress": {"[1 0 0], [1 1 0]": {"HSE06": 70, "DD-r²SCAN": 73, "r²SCAN": 70}, "[0 1 0]": {"HSE06": 72, "DD-r²SCAN": 76, "r²SCAN": 74}}}}, {"charge": 0, "net_spin_μB": 0, "structure_in_HSE06": {"point_group_within_0.1_Å": "1", "in_words": "One B has 3 O at 1.50 to 1.66 Å and 1 B at 1.74 Å, and lies 0.38 Å from a site of Be, which in the perfect crystal has 4 neighbours at a mean 1.64 Å. One B lies between the sites, with 1 O at 1.40 Å, 2 O at 1.60 to 1.61 Å and 1 B at 1.74 Å. A site of Be, which in the perfect crystal has 4 neighbours at a mean 1.64 Å, is empty, with 3 O at 1.53 Å and 1 O at 1.92 Å from its middle. The host's other largest moves are O by 0.57 Å.", "nearest_atoms_Å": ["B -0.58 -1.32 0.12", "B 0.13 0.26 -0.02", "O -0.87 0.83 -0.82", "O 0.45 -2.19 -0.55", "O -0.86 -1.43 1.60", "O 1.61 0.21 -0.62", "O 0.38 0.92 1.43", "O -2.00 -1.90 -0.53", "O 0.47 2.89 -0.71"]}, "Bader_charges_and_volumes_in_HSE06": "B +1.54 e and 3.5 Å³; B +1.66 e and 3.1 Å³", "elastic_dipole_eV": {"HSE06": [-4.5, 12.8, 1.6, -10.7, -1.3, -8.6], "DD-r²SCAN": [-4.6, 13.1, 1.7, -11.1, -1.4, -9.1], "r²SCAN": [-4.2, 12.8, 1.8, -10.5, -1.2, -8.6]}, "relaxation_volume_Å3": {"HSE06": 2.3, "DD-r²SCAN": 2.3, "r²SCAN": 2.4}, "slopes_of_the_formation_energy": {"meV_per_%_of_biaxial_strain": {"(0 0 1)": {"HSE06": -77, "DD-r²SCAN": -79, "r²SCAN": -79}}, "meV_per_%_of_strain_under_uniaxial_stress": {"[1 0 0]": {"HSE06": 79, "DD-r²SCAN": 81, "r²SCAN": 76}, "[1 1 0]": {"HSE06": 10, "DD-r²SCAN": 13, "r²SCAN": 10}, "[0 1 0]": {"HSE06": -176, "DD-r²SCAN": -183, "r²SCAN": -175}}}}, {"charge": -1, "net_spin_μB": 1, "structure_in_HSE06": {"point_group_within_0.04_Å": "1", "in_words": "One B has 2 O at 1.51 Å and 1 B at 1.64 Å, and lies 0.65 Å from a site of Be, which in the perfect crystal has 4 neighbours at a mean 1.64 Å. One B lies between the sites, with 3 O at 1.44 to 1.59 Å and 1 B at 1.64 Å. A site of Be, which in the perfect crystal has 4 neighbours at a mean 1.64 Å, is empty, with 3 O at 1.43 to 1.57 Å and 1 O at 1.94 Å from its middle. The host's other largest moves are O by 0.62 Å and O by 0.30 Å. The largest moments, in μB, are 0.48 on B.", "nearest_atoms_Å": ["B -0.47 -1.24 0.17", "B 0.14 0.26 -0.02", "O -0.91 0.79 -0.85", "O 0.34 -2.25 -0.61", "O -0.93 -1.47 1.59", "O 1.58 0.22 -0.68", "O 0.31 0.92 1.42", "O 0.36 2.82 -0.76"]}, "Bader_charges_and_volumes_in_HSE06": "B +0.97 e and 5.8 Å³; B +1.52 e and 3.2 Å³", "elastic_dipole_eV": {"HSE06": [9.6, 22.7, 2.6, -7.4, 3.8, -0.4], "DD-r²SCAN": [10.1, 23.6, 2.8, -7.6, 3.9, -0.4], "r²SCAN": [9.7, 22.7, 2.4, -7.3, 3.8, -0.5]}, "relaxation_volume_Å3": {"HSE06": 8.2, "DD-r²SCAN": 8.1, "r²SCAN": 8.3}, "relaxation_volume_with_the_Fermi_level_at_the_conduction_band_Å3": {"HSE06": 0.2, "DD-r²SCAN": 0.0, "r²SCAN": 0.4}, "slopes_of_the_formation_energy": {"meV_per_%_of_biaxial_strain": {"(0 0 1)": {"HSE06": -314, "DD-r²SCAN": -328, "r²SCAN": -315}}, "meV_per_%_of_strain_under_uniaxial_stress": {"[1 0 0]": {"HSE06": -36, "DD-r²SCAN": -39, "r²SCAN": -38}, "[1 1 0]": {"HSE06": -155, "DD-r²SCAN": -161, "r²SCAN": -154}, "[0 1 0]": {"HSE06": -163, "DD-r²SCAN": -170, "r²SCAN": -165}}}}], "levels": [{"transition": "(+2/0)", "notes": ["These charges' lowest forms are different centres, on unlike sites, along unlike axes or with their parts exchanged. So this level and its shifts hold only if the defect can move from one to the other."], "above_the_valence_band_eV": {"HSE06": 6.06, "DD-r²SCAN": 7.37, "r²SCAN": 5.21}, "growth_of_its_distance_from_the_valence_band_meV_per_GPa": {"HSE06": 18, "DD-r²SCAN": 18, "r²SCAN": 18}, "growth_of_its_distance_from_the_conduction_band_meV_per_GPa": {"HSE06": 32, "DD-r²SCAN": 32, "r²SCAN": 31}}, {"transition": "(0/-1)", "above_the_valence_band_eV": {"HSE06": 7.59, "DD-r²SCAN": 8.83, "r²SCAN": 6.65}, "growth_of_its_distance_from_the_valence_band_meV_per_GPa": {"HSE06": 37, "DD-r²SCAN": 37, "r²SCAN": 36}, "growth_of_its_distance_from_the_conduction_band_meV_per_GPa": {"HSE06": 13, "DD-r²SCAN": 14, "r²SCAN": 13}}], "agreement_of_the_methods": "Each of the defect's volumes and slopes has 3 methods. Of the 19 that aren't close to zero, they agree on every sign, and their range is a median 4% of the largest size. They agree on the order of the charges' volumes.", "series_in_HSE06": {"hydrostatic_pressure": {"volume_change_%": [-1.5, 0.0, 1.5], "pressure_GPa": [3.52, 0.0, -3.31], "band_gap_eV": [9.822, 9.65, 9.482], "charge_+2": {"change_in_formation_energy_meV": [-76, 0, 72], "the_same_at_the_conduction_band_meV": [268, 0, -264], "mean_distance_from_B_to_its_4_nearest_O_Å": [1.502, 1.507, 1.512]}, "charge_0": {"change_in_formation_energy_meV": [49, 0, -50], "mean_distance_from_B_to_its_3_nearest_O_Å": [1.55, 1.556, 1.562], "mean_distance_from_B_to_its_1_nearest_O_Å": [1.401, 1.403, 1.406]}, "charge_-1": {"change_in_formation_energy_meV": [174, 0, -174], "mean_distance_from_B_to_its_2_nearest_O_Å": [1.504, 1.509, 1.514], "mean_distance_from_B_to_its_3_nearest_O_Å": [1.531, 1.537, 1.543]}, "(+2/0)_between_different_centres_above_the_valence_band_eV": [6.118, 6.056, 5.995], "(0/-1)_above_the_valence_band_eV": [7.714, 7.588, 7.465]}, "biaxial_strain_on_(0 0 1)": {"strain_%": [-2.0, -1.0, 0.0, 1.0, 2.0], "stress_GPa": [-12.24, -5.85, 0.0, 5.35, 10.21], "volume_change_per_unit_strain": 1.64, "band_gap_eV": [9.956, 9.838, 9.65, 9.426, 9.205], "rise_of_the_valence_top_beyond_its_mean_slope_meV": [127, 33, 0, -5, -15], "charge_+2": {"change_in_formation_energy_meV": [-136, -124, 0, 172, 321], "the_same_at_the_conduction_band_meV": [476, 252, 0, -276, -569], "mean_distance_from_B_to_its_4_nearest_O_Å": [1.498, 1.503, 1.507, 1.512, 1.515]}, "charge_0": {"change_in_formation_energy_meV": [134, 72, 0, -82, -174], "mean_distance_from_B_to_its_3_nearest_O_Å": [1.544, 1.549, 1.556, 1.563, 1.57], "mean_distance_from_B_to_its_1_nearest_O_Å": [1.399, 1.401, 1.403, 1.406, 1.409]}, "charge_-1": {"change_in_formation_energy_meV": [469, 273, 0, -315, -634], "mean_distance_from_B_to_its_2_nearest_O_Å": [1.501, 1.505, 1.509, 1.513, 1.517], "mean_distance_from_B_to_its_3_nearest_O_Å": [1.529, 1.533, 1.537, 1.541, 1.546]}, "(+2/0)_between_different_centres_above_the_valence_band_eV": [6.191, 6.154, 6.056, 5.929, 5.808], "(0/-1)_above_the_valence_band_eV": [7.923, 7.789, 7.588, 7.355, 7.129]}, "uniaxial_stress_along_[1 0 0]_unless_another_is_named": {"strain_%": [-1.0, 0.0, 1.0], "stress_GPa": [-4.33, 0.0, 4.08], "volume_change_per_unit_strain": 0.62, "band_gap_eV": [9.714, 9.65, 9.565], "rise_of_the_valence_top_beyond_its_mean_slope_meV": [18, 0, -1], "charge_+2": {"direction": ["[0 1 0]", null, "[1 0 0]"], "change_in_formation_energy_meV": [-38, 0, 65], "the_same_at_the_conduction_band_meV": [90, 0, -105], "mean_distance_from_B_to_its_4_nearest_O_Å": [1.506, 1.507, 1.509]}, "charge_0": {"direction": ["[1 0 0]", null, "[0 1 0]"], "change_in_formation_energy_meV": [-81, 0, -177], "mean_distance_from_B_to_its_3_nearest_O_Å": [1.551, 1.556, 1.555], "mean_distance_from_B_to_its_1_nearest_O_Å": [1.4, 1.403, 1.405]}, "charge_-1": {"direction": ["[1 0 0]", null, "[0 1 0]"], "change_in_formation_energy_meV": [13, 0, -164], "mean_distance_from_B_to_its_2_nearest_O_Å": [1.507, 1.509, 1.511], "mean_distance_from_B_to_its_3_nearest_O_Å": [1.533, 1.537, 1.539]}, "(+2/0)_between_different_centres_above_the_valence_band_eV": [6.034, 6.056, 5.935], "(0/-1)_above_the_valence_band_eV": [7.682, 7.588, 7.602]}}, "run_times": ["HSE06 relaxation and search for lower states of the perfect supercell, in the DFT code (300 atoms): 28 s on one H200.", "HSE06 relaxation and search for lower states, in the DFT code, 3 runs (300 atoms): 23 to 31 s each on one H100.", "HSE06 relaxations and searches for lower states under strain of the perfect supercell, in the DFT code, 4 runs (300 atoms): 35 to 61 s each on one H200.", "HSE06 relaxations and searches for lower states under strain, in the DFT code, 3 runs (300 atoms): 152 to 164 s each on one H100.", "DD-r²SCAN relaxation and search for lower states of the perfect supercell, in the DFT code (300 atoms): 45 s on one H200.", "DD-r²SCAN relaxation and search for lower states, in the DFT code, 3 runs (300 atoms): 33 to 40 s each on one H100.", "r²SCAN relaxation and search for lower states of the perfect supercell, in the DFT code (300 atoms): 181 s on 8 vCPUs (AMD EPYC).", "r²SCAN relaxation and search for lower states, in the DFT code, 3 runs (300 atoms): 140 to 268 s each on 8 vCPUs (AMD EPYC 9755)."]}